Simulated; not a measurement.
{"formula": "Ba5P3H", "space_group": "P6_3/mcm", "property": "Bader charges", "method": {"name": "r²SCAN+rVV10, with Bader's analysis of the density", "program": "our DFT code", "known_error": "In our tests on over 100 crystals, our DFT code's and VASP's mean charges of an element differed by 0.01 e in the median, and by about 0.3 e at most, in perchlorates, where our DFT code's match a calculation with all the electrons."}, "notes": ["A Bader charge is not an oxidation state: in a salt it's usually smaller, and in an alloy it also counts how the atoms share the space.", "Our own script averages the atoms' charges, and gives any maximum of the density on a bond between two like atoms of a non-metal or metalloid to those atoms."], "caution": "The crystal's structure or ground state is in some doubt; see the notes after the results.", "structure": {"cell": {"a": 9.232, "c": 7.419}, "sites": [["Ba", "4d", "1/3", "2/3", 0], ["Ba", "6g", 0.2522, 0, 0.25], ["P", "6g", 0.6062, 0, 0.25], ["H", "2b", 0, 0, 0]], "relaxed_in": "r²SCAN+rVV10", "starting_structure": "a guess, made by putting other elements into another crystal's structure, and relaxing or resizing it with learned potentials"}, "values": {"mean_charges_e": {"Ba": 1.28, "P": -1.87, "H": -0.75}, "mean_basin_volumes_Å3": {"Ba": 28.4, "P": 39.0, "H": 15.1}}, "ground_state": {"method": "r²SCAN+rVV10", "program": "our DFT code", "energy_above_hull_meV_per_atom": 0, "magnetic_order": "none"}, "notes_on_the_results": {"notes": ["The remaining notes are on the crystal's structure and ground state.", "At its size, the gap in r²SCAN+rVV10 is typically 20 to 40% too narrow, by our tests, and can be under half the real one."]}, "run_times": {"this_property": ["Our DFT code, r²SCAN+rVV10 single point with Bader charges (18 atoms, 80 k-points): 65 s on 4 vCPUs (Intel Xeon)."]}}